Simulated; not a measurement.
{"material": "Fm-3m HoTe(100) on P2₁/m V₂O₅(001)", "family": "metals on semiconductors and insulators", "design": {"substrate": "V2O5", "film": "HoTe", "fit": 1}, "method": "One abrupt interface between two stoichiometric slabs in vacuum, at 0 K, with the film strained to the substrate. Indices are on the axes of each space group's standard setting. Each crystal was relaxed beforehand in r²SCAN+rVV10 in VASP. The learned potential PET-MAD ranked its faces and endings, and with D3 chose the arrangement, and but for magnetic metals and some other magnets set the film's thinning and inner displacements and each slab's far face, which DFT holds as they are. r²SCAN+rVV10 in our DFT code (PAW, 480 eV, dipole correction) relaxed up to 6 Å on each side of the interface, and the same atoms of each slab alone, for up to three pairs of endings. The values are those of the pair with the highest work of separation less the cost of its two cuts, which is the potential's less what the bare slabs gain in DFT. Band edges are those of the unstrained bulk crystals in HSE06, plus any spin–orbit shift from r²SCAN in VASP, lined up by the atoms' potentials in each slab's middle, and followed to the interface along any field there.", "check_against_measurements": {"summary": "The barriers were compared with published measurements on 249 pairs, whatever face was measured and with a pair's two barriers related by its measured gap, and were 0.45 eV off for electrons and 0.53 for holes (root mean square), with the largest misses on wide gaps. Their differences between two substrates under one metal beat predicting none, though for electrons only narrowly without the gaps of over 5 eV, but those between two metals on one substrate didn't: they were 0.44 eV off against 0.38, though 70% of those measured at 0.2 eV or more had the right sign. The works were compared with those of 62 pairs, mostly from liquid drops on ceramics or glass and then raised by 28% (the median by which the solid metals' calculated surface energies exceed their liquids' measured surface tensions), and were 0.76 J/m² too high on average, most of all on nitrides, SiC and diamond, and their differences were worse than predicting none (1.04 against 0.54 J/m²). The dipole is unchecked. Where two metals' barriers were calculated to differ by 0.65 eV or more, the measured difference was typically a third of that, so a ranking of metals is the calculation's, and may not hold in real contacts. The 25 electron barriers that were calculated at 0.6 eV or less, with 1.5 eV or more for holes, were 0.5 eV too low on average. About a fifth of the library was added after this comparison: most of its magnets, ordered alloys and semimetals, every crystal of over 24 atoms, and those with Pr, Nd or a noble gas. Eleven electron barriers with those metals, seven of them Cr's, were then 0.77 eV off, or 0.43 without Cr on BN, which was 2.2 eV too low. Three more were stopped unfinished.", "properties": {"electron barrier": {"bar": "missed, with an error in a change of substrate of 0.63 eV, against a bar of 0.40 and 1.31 for predicting no change", "least_change_taken_as_resolved": "0.65 eV"}, "hole barrier": {"bar": "missed, with an error in a change of substrate of 0.80 eV, against a bar of 0.40 and 1.71 for predicting no change", "least_change_taken_as_resolved": "0.8 eV"}}, "failed": {"a barrier's change between two metals on one substrate": "an error of 0.44 eV, against a bar of 0.40 and 0.38 for predicting no change", "work of separation": "an error in a change of 1.04 J/m², against a bar of 0.45 and 0.54 for predicting no change"}}, "known_limit": "Against measurements of liquid metals on crystals with a gap, this method's works of separation did worse than predicting no change. They are those of ideal, clean faces, and can be many times the measured ones, above all on diamond, SiC and nitrides. Where our DFT code holds a lanthanide's 4f shell in the core, it uses pslibrary's PAW files with an added f projector. That projector was set by agreement with VASP, so a repeat in VASP isn't wholly independent.", "warnings": ["The 4f electrons of Ho are held in the core, as for a trivalent atom, by pslibrary's PAW files with an added f projector that was set by agreement with VASP.", "Nothing tests how far the two crystals would react in time, or whether this interface could be grown. Other faces, endings or oxygen contents can give very different values."], "caution": "Some of these results are doubtful; see the notes after them.", "substrate": {"formula": "V2O5", "space_group": "P2_1/m", "lattice_lengths_A": [6.248, 3.549, 6.996], "face": "(001)", "cells_in_the_ending": 1, "outer_planes_before_relaxing": "O, VO at 1.5 Å, O₂ at 2.2 Å, V at 2.8 Å", "on_the_relaxed_bare_face": "each element's outermost atom lies at a depth of 0.0 Å for O and 1.5 Å for V", "hse06_gap_eV": 2.83, "r2scan_rvv10_gap_without_spin_orbit_coupling_eV": 1.75, "spin_orbit_coupling_included": false, "bare_ionisation_energy_eV": 9.77, "bare_electron_affinity_eV": 6.94}, "film": {"formula": "HoTe", "space_group": "Fm-3m", "lattice_lengths_A": [6.089, 6.089, 6.089], "face": "(100)", "cells_in_the_ending": 1, "outer_planes_before_relaxing": "HoTe, HoTe at 3.0 Å", "on_the_relaxed_bare_face": "each element's outermost atom lies at a depth of 0.0 Å for Te and 0.7 Å for Ho", "note": "The lattice lengths are the unstrained crystal's, and the bare levels the strained film's.", "bare_work_function_eV": 3.33}, "fit": "6 cells of HoTe(100) on 5 of V₂O₅(001), with [03-1] along [120], in 110.9 Å² and 258 atoms; the film is strained by +1.5% and −1.8% in the plane and +0.3% along its normal", "values": {"electron_barrier_eV": 0.28, "hole_barrier_eV": 2.55, "work_of_separation_J_per_m2": 3.09, "shortest_distance_across_A": 2.1, "interface_dipole_eV": -3.89}, "standard_errors": {"electron_barrier_eV": 0.2, "hole_barrier_eV": 0.2, "interface_dipole_eV": 0.2}, "definitions": {"electron_barrier_eV": "The substrate's conduction edge less the Fermi level.", "hole_barrier_eV": "The Fermi level less the substrate's valence edge.", "work_of_separation_J_per_m2": "The energy to part the interface into two relaxed slabs, with the film still strained.", "shortest_distance_across_A": "The shortest distance between an atom of the substrate and one of the film.", "interface_dipole_eV": "How far joining raises the film's levels against the substrate's, from where a common vacuum level puts them.", "standard_errors": "Rough allowances for tied endings, a field in a slab, charge in r²SCAN's bands or a semimetal's gap on the k-mesh. They aren't statistical, and leave out the method's own error."}, "search": ["the learned potential PET-MAD, with D3's dispersion, relaxed 32 placings, and has a work of separation of 2.83 J/m² for this one", "V₂O₅ ends, before relaxing and in one cell of its face, in O, VO at 1.5 Å, O₂ at 2.2 Å, V at 2.8 Å", "HoTe ends, before relaxing and in one cell of its face, in HoTe, HoTe at 3.0 Å", "the potential has no spin, and was given Y in place of Ho"], "other_endings": [], "bonding": "shortest distance across 2.10 Å (Ho–O, the film's atom first); contacts within 1.17 times their covalent radii and 0.7 Å of both atoms' shortest: Ho–O 17.1 per nm² at 2.10–2.37 Å", "structure": {"cell_A": [[-7.098, 6.248, 0.0], [-10.647, -6.248, 0.0], [0.0, 0.0, 46.08]], "symbols": "O O V O O V O O V O O V O O O O V O O V O O V O O V O O O O V O O V O O V O O V O O O O V O O V O O V O O V O O O O V O O V O O V O O V O O O O V O O V O O V O O V O O O O V O O V O O V O O V O O O O V O O V O O V O O V O O O O V O O V O O V O O V O O O O V O O V O O V O O V O O O O V O O V O O V O O V O O O O V O O V O O V O O V O O O O V O O V O O V O O V O O O O V O O V O O V O O V O O O O V O O V O O V O O V O O Ho Te Ho Te Ho Te Ho Te Ho Te Ho Te Ho Te Ho Te Ho Te Ho Te Ho Te Ho Te Ho Te Ho Te Ho Te Ho Te Ho Te Ho Te Ho Te Ho Te Ho Te Ho Te Ho Te Ho Te", "substrate_atoms": 210, "positions_from_the_learned_potential_A": [[-11.53, 1.88, 6.6], [-4.44, -0.36, 7.98], [-11.53, 1.48, 8.11], [-13.31, 1.51, 8.72], [-11.54, 3.38, 8.85], [-4.44, -1.34, 9.4], [-6.21, -1.04, 9.87], [-11.54, 0.82, 10.35], [-13.31, 1.13, 10.79], [-6.21, -3.58, 11.32], [-4.44, -1.72, 11.49], [-6.21, -1.68, 12.1], [-13.31, 0.15, 12.22], [-11.53, 1.95, 13.6], [-6.21, -2.1, 13.61], [-4.44, -0.3, 14.98], [-11.53, 1.55, 15.12], [-13.31, 1.56, 15.72], [-11.53, 3.43, 15.87], [-4.44, -1.27, 16.41], [-6.21, -0.96, 16.88], [-11.53, 0.85, 17.32], [-13.31, 1.16, 17.79], [-6.21, -3.54, 18.32], [-4.44, -1.67, 18.48], [-6.21, -1.67, 19.08], [-13.31, 0.19, 19.22], [-11.53, 1.99, 20.59], [-6.21, -2.06, 20.6], [-4.43, -0.28, 21.86], [-11.55, 1.72, 22.12], [-13.26, 1.57, 22.75], [-11.46, 3.47, 22.87], [-4.42, -1.16, 23.23], [-6.1, -1.14, 24.01], [-11.52, 0.75, 24.48], [-13.29, 0.82, 24.89], [-13.3, 2.58, 25.55], [-4.39, -1.83, 26.08], [-6.19, -2.01, 25.78], [-13.34, 0.18, 26.71], [-6.4, -1.84, 27.6], [-7.98, 1.88, 6.6], [-0.89, -0.36, 7.98], [-7.98, 1.48, 8.11], [-9.76, 1.51, 8.72], [-7.99, 3.38, 8.85], [-7.99, 4.91, 9.4], [-2.66, -1.04, 9.87], [-7.99, 0.82, 10.35], [-9.76, 1.13, 10.79], [-9.76, 2.66, 11.32], [-7.99, 4.53, 11.49], [-9.76, 4.57, 12.1], [-9.76, 0.15, 12.22], [-7.99, 1.95, 13.6], [-9.76, 4.15, 13.61], [-0.89, -0.3, 14.98], [-7.99, 1.55, 15.12], [-9.76, 1.56, 15.72], [-7.99, 3.43, 15.87], [-7.99, 4.97, 16.41], [-2.66, -0.96, 16.88], [-7.99, 0.85, 17.32], [-9.76, 1.16, 17.79], [-9.76, 2.71, 18.32], [-7.99, 4.58, 18.48], [-9.76, 4.58, 19.08], [-9.76, 0.19, 19.22], [-7.99, 1.99, 20.59], [-9.76, 4.18, 20.6], [-0.96, -0.23, 22.07], [-7.99, 1.6, 22.1], [-9.77, 1.51, 22.76], [-8.01, 3.44, 22.85], [-8.02, 4.98, 23.38], [-2.73, -0.97, 24.01], [-7.94, 0.85, 24.35], [-9.74, 1.16, 24.73], [-9.71, 2.72, 25.27], [-7.95, 4.69, 25.39], [-9.68, 4.54, 25.95], [-9.66, 0.18, 26.27], [-9.37, 3.86, 27.59], [-4.43, 1.88, 6.6], [-15.09, -0.36, 7.98], [-4.43, 1.48, 8.11], [-6.21, 1.51, 8.72], [-4.44, 3.38, 8.85], [-15.09, -1.34, 9.4], [-6.21, 5.21, 9.87], [-4.44, 0.82, 10.35], [-6.21, 1.13, 10.79], [-6.21, 2.66, 11.32], [-15.09, -1.72, 11.49], [-6.21, 4.57, 12.1], [-6.21, 0.15, 12.22], [-4.44, 1.95, 13.6], [-6.21, 4.15, 13.61], [-15.08, -0.3, 14.98], [-4.44, 1.55, 15.12], [-6.21, 1.56, 15.72], [-4.44, 3.43, 15.87], [-15.08, -1.27, 16.41], [-6.21, 5.29, 16.88], [-4.44, 0.85, 17.32], [-6.21, 1.16, 17.79], [-6.21, 2.71, 18.32], [-15.08, -1.67, 18.48], [-6.21, 4.58, 19.08], [-6.21, 0.19, 19.22], [-4.44, 1.99, 20.59], [-6.21, 4.18, 20.6], [-15.03, -0.24, 22.05], [-4.47, 1.68, 22.11], [-6.22, 1.55, 22.67], [-4.48, 3.47, 22.86], [-15.12, -1.24, 23.39], [-6.25, 5.39, 23.88], [-4.5, 0.75, 24.32], [-6.21, 1.23, 24.79], [-6.18, 2.82, 25.17], [-15.16, -1.58, 25.41], [-6.23, 4.65, 25.97], [-6.26, 0.49, 26.35], [-6.41, 3.97, 27.5], [-11.53, -4.37, 6.6], [-11.54, -0.36, 7.98], [-11.53, -4.76, 8.11], [-2.66, 1.51, 8.72], [-11.54, -2.87, 8.85], [-11.54, -1.34, 9.4], [-13.31, -1.04, 9.87], [-11.54, -5.43, 10.35], [-2.67, 1.13, 10.79], [-13.31, -3.58, 11.32], [-11.54, -1.72, 11.49], [-13.31, -1.68, 12.1], [-2.66, 0.15, 12.22], [-11.53, -4.3, 13.6], [-13.31, -2.1, 13.61], [-11.53, -0.3, 14.98], [-11.53, -4.69, 15.12], [-2.66, 1.56, 15.72], [-11.53, -2.82, 15.87], [-11.53, -1.27, 16.41], [-13.31, -0.96, 16.88], [-11.53, -5.4, 17.32], [-2.66, 1.16, 17.79], [-13.31, -3.54, 18.32], [-11.53, -1.67, 18.48], [-13.31, -1.67, 19.08], [-2.66, 0.19, 19.22], [-11.53, -4.26, 20.59], [-13.31, -2.06, 20.6], [-11.53, -0.28, 21.92], [-11.55, -4.57, 22.11], [-2.69, 1.59, 22.8], [-11.56, -2.8, 22.89], [-11.52, -1.2, 23.27], [-13.26, -1.04, 24.0], [-11.58, -5.25, 24.52], [-2.69, 1.14, 24.71], [-13.52, -3.63, 25.57], [-11.61, -1.76, 25.97], [-13.4, -1.58, 25.94], [-2.72, 0.2, 26.38], [-13.88, -2.21, 27.68], [-7.98, -4.37, 6.6], [-7.99, -0.36, 7.98], [-15.08, 1.48, 8.11], [-9.76, -4.74, 8.72], [-7.99, -2.87, 8.85], [-7.99, -1.34, 9.4], [-9.76, -1.04, 9.87], [-15.09, 0.82, 10.35], [-9.76, -5.11, 10.79], [-9.76, -3.58, 11.32], [-7.99, -1.72, 11.49], [-9.76, -1.68, 12.1], [-16.86, 0.15, 12.22], [-7.99, -4.3, 13.6], [-9.76, -2.1, 13.61], [-7.99, -0.3, 14.98], [-15.08, 1.55, 15.12], [-9.76, -4.69, 15.72], [-7.99, -2.82, 15.87], [-7.99, -1.27, 16.41], [-9.76, -0.96, 16.88], [-15.08, 0.85, 17.32], [-9.76, -5.09, 17.79], [-9.76, -3.54, 18.32], [-7.99, -1.67, 18.48], [-9.76, -1.67, 19.08], [-16.86, 0.19, 19.22], [-7.99, -4.26, 20.59], [-9.76, -2.06, 20.6], [-7.97, -0.32, 22.07], [-7.93, -4.57, 22.11], [-9.75, -4.66, 22.78], [-7.97, -2.82, 22.94], [-7.97, -1.27, 23.46], [-9.81, -1.1, 24.0], [-15.03, 0.85, 24.51], [-9.77, -5.15, 24.63], [-9.71, -3.58, 25.53], [-7.94, -1.55, 25.49], [-9.85, -1.78, 25.91], [-16.84, 0.22, 26.42], [-9.31, -2.07, 27.61], [-10.61, 1.44, 38.76], [-7.95, 3.0, 39.48], [-7.95, 3.0, 36.37], [-10.61, 1.44, 35.79], [-10.62, 1.41, 32.51], [-7.97, 3.0, 32.94], [-7.81, 3.68, 29.07], [-10.24, 1.11, 29.54], [-7.65, -3.77, 38.76], [-4.99, -2.21, 39.48], [-4.99, -2.21, 36.37], [-7.66, -3.77, 35.79], [-7.73, -3.91, 32.55], [-5.06, -2.26, 33.11], [-4.45, -2.58, 28.24], [-6.9, -3.88, 29.73], [-11.8, -2.73, 38.76], [-9.13, -1.16, 39.48], [-9.13, -1.16, 36.37], [-11.8, -2.72, 35.79], [-11.74, -2.76, 32.54], [-9.06, -1.18, 32.98], [-7.94, -0.27, 27.61], [-11.65, -3.28, 29.65], [-5.29, 4.56, 38.76], [-13.27, -0.12, 39.48], [-13.28, -0.12, 36.37], [-5.29, 4.57, 35.79], [-5.31, 4.61, 32.6], [-13.23, -0.18, 33.07], [-13.12, -0.54, 28.72], [-16.13, -0.55, 29.91], [-2.33, -0.64, 38.76], [-10.32, -5.33, 39.48], [-10.32, -5.33, 36.37], [-2.33, -0.64, 35.79], [-2.41, -0.65, 32.77], [-10.39, -5.35, 33.24], [-9.31, -4.29, 27.69], [-2.87, -0.49, 29.92], [-6.47, 0.4, 38.76], [-3.81, 1.96, 39.48], [-3.81, 1.96, 36.37], [-6.47, 0.4, 35.79], [-6.38, 0.43, 32.51], [-3.8, 2.02, 33.13], [-3.38, 1.88, 27.66], [-6.03, 1.28, 29.65]], "relaxed_positions_A": [[-11.53, 1.88, 6.6], [-4.44, -0.36, 7.98], [-11.53, 1.48, 8.11], [-13.31, 1.51, 8.72], [-11.54, 3.38, 8.85], [-4.44, -1.34, 9.4], [-6.21, -1.04, 9.87], [-11.54, 0.82, 10.35], [-13.31, 1.13, 10.79], [-6.21, -3.58, 11.32], [-4.44, -1.72, 11.49], [-6.21, -1.68, 12.1], [-13.31, 0.15, 12.22], [-11.53, 1.95, 13.6], [-6.21, -2.1, 13.61], [-4.44, -0.3, 14.98], [-11.53, 1.55, 15.12], [-13.31, 1.56, 15.72], [-11.53, 3.43, 15.87], [-4.44, -1.27, 16.41], [-6.21, -0.96, 16.88], [-11.53, 0.85, 17.32], [-13.31, 1.16, 17.79], [-6.21, -3.54, 18.32], [-4.44, -1.67, 18.48], [-6.21, -1.67, 19.08], [-13.31, 0.19, 19.22], [-11.53, 1.99, 20.59], [-6.21, -2.06, 20.6], [-4.47, -0.29, 21.88], [-11.56, 1.72, 22.12], [-13.27, 1.61, 22.62], [-11.45, 3.46, 22.85], [-4.43, -1.17, 23.26], [-6.1, -1.21, 24.09], [-11.59, 0.75, 24.52], [-13.31, 0.64, 25.15], [-13.38, 2.4, 25.83], [-4.42, -1.97, 26.04], [-6.19, -2.17, 25.81], [-13.34, -0.01, 26.87], [-6.35, -1.71, 27.58], [-7.98, 1.88, 6.6], [-0.89, -0.36, 7.98], [-7.98, 1.48, 8.11], [-9.76, 1.51, 8.72], [-7.99, 3.38, 8.85], [-7.99, 4.91, 9.4], [-2.66, -1.04, 9.87], [-7.99, 0.82, 10.35], [-9.76, 1.13, 10.79], [-9.76, 2.66, 11.32], [-7.99, 4.53, 11.49], [-9.76, 4.57, 12.1], [-9.76, 0.15, 12.22], [-7.99, 1.95, 13.6], [-9.76, 4.15, 13.61], [-0.89, -0.3, 14.98], [-7.99, 1.55, 15.12], [-9.76, 1.56, 15.72], [-7.99, 3.43, 15.87], [-7.99, 4.97, 16.41], [-2.66, -0.96, 16.88], [-7.99, 0.85, 17.32], [-9.76, 1.16, 17.79], [-9.76, 2.71, 18.32], [-7.99, 4.58, 18.48], [-9.76, 4.58, 19.08], [-9.76, 0.19, 19.22], [-7.99, 1.99, 20.59], [-9.76, 4.18, 20.6], [-0.9, -0.21, 22.12], [-8.0, 1.61, 22.1], [-9.76, 1.47, 22.81], [-8.01, 3.43, 22.85], [-7.99, 4.96, 23.42], [-2.72, -0.96, 24.0], [-7.92, 0.83, 24.48], [-9.78, 1.14, 24.75], [-9.7, 2.71, 25.26], [-7.95, 4.73, 25.43], [-9.7, 4.53, 25.94], [-9.71, 0.18, 26.3], [-9.4, 3.87, 27.59], [-4.43, 1.88, 6.6], [-15.09, -0.36, 7.98], [-4.43, 1.48, 8.11], [-6.21, 1.51, 8.72], [-4.44, 3.38, 8.85], [-15.09, -1.34, 9.4], [-6.21, 5.21, 9.87], [-4.44, 0.82, 10.35], [-6.21, 1.13, 10.79], [-6.21, 2.66, 11.32], [-15.09, -1.72, 11.49], [-6.21, 4.57, 12.1], [-6.21, 0.15, 12.22], [-4.44, 1.95, 13.6], [-6.21, 4.15, 13.61], [-15.08, -0.3, 14.98], [-4.44, 1.55, 15.12], [-6.21, 1.56, 15.72], [-4.44, 3.43, 15.87], [-15.08, -1.27, 16.41], [-6.21, 5.29, 16.88], [-4.44, 0.85, 17.32], [-6.21, 1.16, 17.79], [-6.21, 2.71, 18.32], [-15.08, -1.67, 18.48], [-6.21, 4.58, 19.08], [-6.21, 0.19, 19.22], [-4.44, 1.99, 20.59], [-6.21, 4.18, 20.6], [-15.05, -0.24, 22.1], [-4.46, 1.7, 22.11], [-6.24, 1.56, 22.67], [-4.47, 3.47, 22.87], [-15.09, -1.23, 23.44], [-6.23, 5.4, 23.97], [-4.53, 0.75, 24.3], [-6.22, 1.31, 24.72], [-6.17, 2.9, 25.04], [-15.16, -1.58, 25.49], [-6.24, 4.68, 26.02], [-6.05, 0.78, 26.47], [-6.43, 3.84, 27.48], [-11.53, -4.37, 6.6], [-11.54, -0.36, 7.98], [-11.53, -4.76, 8.11], [-2.66, 1.51, 8.72], [-11.54, -2.87, 8.85], [-11.54, -1.34, 9.4], [-13.31, -1.04, 9.87], [-11.54, -5.43, 10.35], [-2.67, 1.13, 10.79], [-13.31, -3.58, 11.32], [-11.54, -1.72, 11.49], [-13.31, -1.68, 12.1], [-2.66, 0.15, 12.22], [-11.53, -4.3, 13.6], [-13.31, -2.1, 13.61], [-11.53, -0.3, 14.98], [-11.53, -4.69, 15.12], [-2.66, 1.56, 15.72], [-11.53, -2.82, 15.87], [-11.53, -1.27, 16.41], [-13.31, -0.96, 16.88], [-11.53, -5.4, 17.32], [-2.66, 1.16, 17.79], [-13.31, -3.54, 18.32], [-11.53, -1.67, 18.48], [-13.31, -1.67, 19.08], [-2.66, 0.19, 19.22], [-11.53, -4.26, 20.59], [-13.31, -2.06, 20.6], [-11.54, -0.29, 21.99], [-11.52, -4.56, 22.12], [-2.68, 1.56, 22.77], [-11.55, -2.79, 22.87], [-11.53, -1.21, 23.34], [-13.27, -1.1, 24.08], [-11.55, -5.17, 24.6], [-2.66, 1.09, 24.65], [-13.61, -3.69, 25.48], [-11.62, -1.87, 25.96], [-13.4, -1.83, 26.03], [-2.84, 0.13, 26.33], [-13.95, -2.5, 27.72], [-7.98, -4.37, 6.6], [-7.99, -0.36, 7.98], [-15.08, 1.48, 8.11], [-9.76, -4.74, 8.72], [-7.99, -2.87, 8.85], [-7.99, -1.34, 9.4], [-9.76, -1.04, 9.87], [-15.09, 0.82, 10.35], [-9.76, -5.11, 10.79], [-9.76, -3.58, 11.32], [-7.99, -1.72, 11.49], [-9.76, -1.68, 12.1], [-16.86, 0.15, 12.22], [-7.99, -4.3, 13.6], [-9.76, -2.1, 13.61], [-7.99, -0.3, 14.98], [-15.08, 1.55, 15.12], [-9.76, -4.69, 15.72], [-7.99, -2.82, 15.87], [-7.99, -1.27, 16.41], [-9.76, -0.96, 16.88], [-15.08, 0.85, 17.32], [-9.76, -5.09, 17.79], [-9.76, -3.54, 18.32], [-7.99, -1.67, 18.48], [-9.76, -1.67, 19.08], [-16.86, 0.19, 19.22], [-7.99, -4.26, 20.59], [-9.76, -2.06, 20.6], [-7.95, -0.31, 22.15], [-7.91, -4.57, 22.12], [-9.73, -4.65, 22.86], [-7.98, -2.83, 22.95], [-7.96, -1.28, 23.52], [-9.81, -1.09, 24.07], [-14.97, 0.83, 24.53], [-9.73, -5.13, 24.67], [-9.65, -3.59, 25.63], [-7.92, -1.53, 25.55], [-9.82, -1.78, 26.0], [-16.85, 0.22, 26.49], [-9.28, -2.02, 27.65], [-10.66, 1.52, 38.67], [-8.0, 3.08, 39.39], [-8.0, 3.08, 36.28], [-10.66, 1.52, 35.7], [-10.64, 1.48, 32.43], [-8.02, 3.1, 32.93], [-7.89, 3.68, 29.07], [-10.23, 1.18, 29.53], [-7.7, -3.69, 38.67], [-5.04, -2.13, 39.39], [-5.04, -2.13, 36.28], [-7.7, -3.69, 35.7], [-7.76, -3.78, 32.4], [-5.08, -2.18, 33.01], [-4.45, -2.55, 28.23], [-6.9, -3.96, 29.63], [-11.84, -2.65, 38.67], [-9.18, -1.09, 39.39], [-9.18, -1.09, 36.28], [-11.84, -2.65, 35.7], [-11.79, -2.69, 32.57], [-9.13, -1.1, 33.0], [-7.84, -0.16, 27.49], [-11.46, -3.11, 29.79], [-5.33, 4.64, 38.67], [-13.32, -0.05, 39.39], [-13.32, -0.05, 36.28], [-5.34, 4.64, 35.7], [-5.35, 4.67, 32.58], [-13.29, -0.07, 32.97], [-13.3, -0.8, 28.82], [-16.24, -0.62, 29.88], [-2.38, -0.57, 38.67], [-10.36, -5.25, 39.39], [-10.36, -5.25, 36.28], [-2.38, -0.56, 35.7], [-2.44, -0.54, 32.62], [-10.39, -5.27, 33.17], [-9.39, -4.26, 27.77], [-2.87, -0.36, 29.79], [-6.52, 0.47, 38.67], [-3.86, 2.04, 39.39], [-3.86, 2.04, 36.28], [-6.52, 0.48, 35.7], [-6.47, 0.5, 32.56], [-3.85, 2.08, 33.06], [-4.12, 1.69, 27.28], [-6.19, 1.25, 29.76]], "largest_force_eV_per_A": 0.078}, "notes_on_the_results": {"warnings": ["The Fermi level has reached r²SCAN's own conduction band, whose carriers hold it back, so the barriers are less sure. The edges are read just behind the relaxed atoms.", "The joined cell has rearranged, moving an atom of Ho in HoTe by 2.7 Å, and another search could end elsewhere.", "The crystals have begun to react or mix, and the values include that. These atoms have lost at least half of their shortest bonds to their own crystal, and are bonded to the other: 1 O of V₂O₅ (from V to Ho) and 2 Ho of HoTe (from Te to O).", "In the joined cell, through much of the slab of HoTe, some distances between neighbours have changed by about 0.3 Å beyond any strain, so it may no longer have the structure that is named."]}, "run_times": ["structure search with the learned potential PET-MAD and D3 (258 atoms): 1,153 s on 16 vCPUs (AMD EPYC).", "r²SCAN+rVV10 potentials and edges of a bulk crystal in our DFT code (14 atoms): 6 s on 16 vCPUs (AMD EPYC).", "HSE06 band edges of a bulk crystal in our DFT code (14 atoms): 11 s on 16 vCPUs (AMD EPYC).", "r²SCAN+rVV10 relaxation of a slab in our DFT code, 3 runs (48 to 258 atoms): 49 to 1,939 s each on 16 vCPUs (AMD EPYC, Intel Xeon).", "r²SCAN+rVV10 single point of a slab in our DFT code, 2 runs (210 to 258 atoms): 78 to 751 s each on 60 vCPUs (AMD EPYC).", "r²SCAN+rVV10 single point of a slab in our DFT code (48 atoms): 107 s on 16 vCPUs (Intel Xeon)."]}